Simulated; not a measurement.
{"formula": "Cs3GeCl6", "space_group": "P2_1/c", "property": "magnetic ground state among collinear orders", "method": {"name": "r²SCAN+rVV10", "program": "dft", "known_error": "On insulators without a U in our tests, it told rightly whether a magnet has a net moment or is an antiferromagnet in 124 of 135, missed measured ordered moments by 0.4 μB on average, and gave an order to 9 of 22 that really have none. Its competing phases and elements may have used any of our builds. Put on one zero, their energies agreed within 0.13 meV per atom in nine of ten, but about one magnetic run in fifty ended in another state."}, "notes": ["The moments are spins alone, and a site's is that within a sphere whose radius is about 0.4 of its atom's shortest bond.", "A label such as Cl1 counts that element's sites, in the structure's order."], "caution": "Some of these results are doubtful; see the notes after them.", "values": {"magnetic_order": "antiferromagnetic", "kind_of_order_is_decided_in_this_method": true, "net_moment_μB_per_formula_unit": 0.0, "site_moments_μB": {"Ge": [0.26, -0.26], "Cl1": [0.09, -0.09], "Cl2": [0.08, -0.08], "Cl3": [0.08, -0.08]}, "list_of_orders": [{"order": "the ground state's order (spins opposed in all of the Ge–Ge pairs at 7.53 Å and all at 7.90 Å)", "energy_meV_per_magnetic_atom": -5.6}, {"order": "spins opposed in all of the Ge–Ge pairs at 7.53 Å and none at 7.90 Å", "energy_meV_per_magnetic_atom": -5.6}, {"order": "spins opposed in none of the Ge–Ge pairs at 7.53 Å and half at 7.90 Å", "energy_meV_per_magnetic_atom": -3.2}, {"order": "spins opposed in all of the Ge–Ge pairs at 7.53 Å and half at 7.90 Å", "energy_meV_per_magnetic_atom": -0.1}, {"order": "parallel spins", "energy_meV_per_magnetic_atom": 0}]}, "structure": {"cell": {"a": 7.531, "b": 8.218, "c": 13.491, "beta": 123.74}, "sites": [["Cs", "2a", 0, 0, 0], ["Cs", "4e", 0.2271, 0.0699, 0.7533], ["Ge", "2d", 0.5, 0, 0.5], ["Cl", "4e", 0.1899, 0.1542, 0.4664], ["Cl", "4e", 0.3037, 0.7397, 0.457], ["Cl", "4e", 0.363, 0.0227, 0.2871]], "relaxed_in": "r²SCAN+rVV10", "starting_structure": "a guess, made by putting other elements into a known structure and scaling its cell"}, "ground_state": {"method": "r²SCAN+rVV10", "program": "dft", "energy_above_hull_meV_per_atom": 108}, "notes_on_the_results": {"notes": ["By their coarse meshes of k-points, the list's energies can be several meV off.", "Spins are opposed in all of the Ge–Ge pairs at 7.53 Å and in all at 7.90 Å. The spins form alternating (1 0 −2) layers, 6.2 Å apart. With its spins parallel, the net moment is 1.00 μB per formula unit, which counts the spin outside the spheres too.", "This is the lowest state found from seven collinear starts. The list's distances and energies, per Ge, are from rougher runs with fewer k-points, on the structure relaxed from parallel spins. With the full k-points, and relaxed only where that promised a gain, this state lies 5.6 meV per Ge below parallel spins. Relaxing this order promised next to no gain, so its structure is the one to which the parallel start relaxed. The list leaves out further states, from +0.2 up.", "Where a spin is spread over several atoms, as here, the gap in r²SCAN+rVV10 was typically about half of HSE06's in our tests."]}}